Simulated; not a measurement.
{"formula": "Sr3La", "space_group": "P6_3/mmc", "property": "plasma frequency and Fermi velocity", "method": {"name": "r²SCAN", "program": "The DFT code and BoltzTraP2 26.3.1", "known_error": "In our tests on 28 metals, its plasma frequencies missed the measured ones by 13% in the median and were mostly too high, most of all in the magnets Fe and FeSn, at 1.7 and 2.6 times the measured."}, "notes": ["BoltzTraP2 interpolated the bands from 728 irreducible k-points. The sums over the Fermi surface are at 300 K, without spin–orbit coupling. The plasma frequency is Drude's, unscreened. All electrons are taken to have one mean free path λ, which isn't calculated. Correlations that make electrons heavier are left out.", "These are the figures of the magnetic order that is given, and can change much with that order.", "The remaining notes are on the crystal's structure and ground state.", "r²SCAN can give a metal moments that are too large, or that the real one lacks, and can choose the wrong order."], "structure": {"cell": {"a": 8.354, "c": 6.737}, "sites": [["Sr", "6h", 0.8299, 0.6598, 0.25], ["La", "2c", "1/3", "2/3", 0.25]], "relaxed_in": "r²SCAN", "starting_structure": "a guess, made by putting other elements into a known structure and scaling its cell"}, "values": {"plasma_frequency_eV": 1.72, "rms_fermi_velocity_1e5_m_per_s": 2.01, "resistivity_times_mean_free_path_1e-16_ohm_m2": 40.2, "lowest_plasma_frequency_eV": 1.21, "highest_plasma_frequency_eV": 2.44, "resistivity_times_mean_free_path_along_best_axis_1e-16_ohm_m2": 21.8, "resistivity_times_mean_free_path_along_worst_axis_1e-16_ohm_m2": 69.5, "spin_polarisation_of_current_percent": -17}, "ground_state": {"method": "r²SCAN", "program": "dft", "energy_above_hull_meV_per_atom": 103, "magnetic_order": "ferromagnetic"}, "notes_on_the_results": {"notes": ["The plasma frequency is 1.21 eV in the ab plane and 2.44 along c, with a root mean square of 1.72.", "The resistivity times λ is 69.5 × 10⁻¹⁶ Ω m² in the ab plane and 21.8 along c, with a harmonic mean of 40.2.", "The mean plasma frequency is 1.11 eV for the majority spin and 1.32 eV for the minority spin, which add in squares. In these sums the two spins have 1.19 and 0.25 states per eV and atom, with root-mean-square velocities of 1.42 and 3.72 × 10⁵ m/s. With one relaxation time, the current's spin polarisation is 17%, in favour of the minority spin."]}, "run_times": {"this_property": ["r²SCAN single point with band energies, 9 runs (8 atoms, 288 k-points, spin-polarised): from 36 s (bands at 60 k-points) to 2.2 min (bands at 728 k-points) on 16 vCPUs (Intel Xeon), summing to 12 min.", "BoltzTraP2, band interpolation and Boltzmann transport, 5 runs (8 atoms, 16 bands): from 3 s (28 irreducible k-points) to 11 s (728 irreducible k-points) on 4 vCPUs (AMD EPYC), summing to 26 s.", "Together these used 3.3 vCPU-hours."]}}